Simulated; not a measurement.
{"material": "C2/m Al₂O₃(100) on I4mm Pb₂ZrTiO₆(110) [perovskite (100)]", "family": "junctions of semiconductors and insulators", "design": {"substrate": "Pb2ZrTiO6", "film": "Al2O3 C2/m", "fit": 1}, "method": "One abrupt interface between two stoichiometric slabs in vacuum, at 0 K, with the film strained to the substrate. Indices are on the axes of each space group's standard setting. Each crystal was relaxed beforehand in r²SCAN+rVV10 in VASP. The learned potential PET-MAD ranked its faces and endings, and with D3 chose the arrangement, and but for magnetic metals and some other magnets set the film's thinning and inner displacements and each slab's far face, which DFT holds as they are. r²SCAN+rVV10 in our DFT code (PAW, 480 eV, dipole correction) relaxed up to 6 Å on each side of the interface, and the same atoms of each slab alone, for up to three pairs of endings. The values are those of the pair with the highest work of separation less the cost of its two cuts, which is the potential's less what the bare slabs gain in DFT. Band edges are those of the unstrained bulk crystals in HSE06, plus any spin–orbit shift, lined up by the atoms' potentials in each slab's middle, and followed to the interface along any field there. The spin–orbit shifts of Pb₂ZrTiO₆ are HSE06's own, on that build. They're how far the whole zone's edges move, against the mean potential, when the coupling is turned on.", "check_against_measurements": {"summary": "The valence offsets were compared with published measurements on 103 pairs, whatever face was measured, and the conduction offsets on 40, many of them derived from measured gaps. They were 0.91 and 0.93 eV off (root mean square). Half of the valence offsets were within 0.38 eV, but 19 missed by over 1 eV, and the worst by 3.9 eV. Sorted afterwards, those with a face that is said to be made neutral by a partly filled plane, or with a warning of a field, did no better than predicting no change, and those with a gap of over 6 eV were about 1.2 eV off. The work and the dipole are unchecked. About a fifth of the library was added after this comparison: most of its magnets, ordered alloys and semimetals, every crystal of over 24 atoms, and those with Pr, Nd or a noble gas.", "properties": {"valence offset": {"bar": "missed, with a mean error in a change of 0.92 eV, against a bar of 0.35 and 1.76 for predicting no change", "least_change_taken_as_resolved": "0.95 eV"}, "conduction offset": {"bar": "missed, with a mean error in a change of 0.70 eV, against a bar of 0.35 and 1.42 for predicting no change", "least_change_taken_as_resolved": "0.95 eV"}}}, "known_limit": "Our DFT code often warns that a k-mesh, which is shifted off Γ, lacks the crystal's symmetry. For 107 bulk crystals with that warning, the HSE06 gaps were within 0.1 eV of VASP's. Its effect on the slabs is untested.", "warnings": ["Pb₂ZrTiO₆ is a small ordered cell, which stands for a crystal whose mixed atoms are usually disordered. Its gap and band edges may differ from a random one's by a few tenths of an eV.", "Nothing tests how far the two crystals would react in time, or whether this interface could be grown. Other faces, endings or oxygen contents can give very different values."], "caution": "Some of these results are doubtful; see the notes after them.", "substrate": {"formula": "Pb2ZrTiO6", "space_group": "I4mm", "lattice_lengths_A": [5.683, 5.683, 8.287], "face": "(110)", "cells_in_the_ending": 1, "outer_planes_before_relaxing": "ZrTiO₄, Pb₂O₂ at 2.0 Å", "on_the_relaxed_bare_face": "each element's outermost atom lies at a depth of 0.0 Å for O, 0.1 Å for Zr, 0.2 Å for Ti and 1.7 Å for Pb", "hse06_gap_eV": 3.11, "r2scan_rvv10_gap_without_spin_orbit_coupling_eV": 2.58, "spin_orbit_coupling_included": true, "bare_ionisation_energy_eV": 5.82, "bare_electron_affinity_eV": 2.71}, "film": {"formula": "Al2O3", "space_group": "C2/m", "lattice_lengths_A": [11.754, 2.903, 5.61], "face": "(100)", "cells_in_the_ending": 1, "outer_planes_before_relaxing": "AlO₂, Al at 0.9 Å, O₂ at 2.0 Å", "on_the_relaxed_bare_face": "each element's outermost atom lies at a depth of 0.0 Å for O and 0.3 Å for Al", "note": "The lattice lengths are the unstrained crystal's, and the bare levels the strained film's.", "hse06_gap_eV": 6.64, "r2scan_rvv10_gap_without_spin_orbit_coupling_eV": 5.57, "spin_orbit_coupling_included": false, "bare_ionisation_energy_eV": 7.94, "bare_electron_affinity_eV": 1.31}, "fit": "2 cells of Al₂O₃(100) on 1 of Pb₂ZrTiO₆(110), with [001] along [1-11], in 33.3 Å² and 130 atoms; the film is strained by +3.5% and −1.2% in the plane and −1.1% along its normal", "values": {"valence_offset_eV": -0.77, "conduction_offset_eV": 2.76, "work_of_separation_J_per_m2": 1.94, "shortest_distance_across_A": 1.94, "interface_dipole_eV": 1.35, "alignment": "straddling (type I), with the lower conduction edge in Pb₂ZrTiO₆ and the higher valence edge in Pb₂ZrTiO₆"}, "standard_errors": {}, "definitions": {"valence_offset_eV": "The film's valence edge less the substrate's.", "conduction_offset_eV": "The film's conduction edge less the substrate's.", "work_of_separation_J_per_m2": "The energy to part the interface into two relaxed slabs, with the film still strained.", "shortest_distance_across_A": "The shortest distance between an atom of the substrate and one of the film.", "interface_dipole_eV": "How far joining raises the film's levels against the substrate's, from where a common vacuum level puts them."}, "search": ["the learned potential PET-MAD, with D3's dispersion, relaxed 32 placings of 2 pairs of endings, and has a work of separation of 1.95 J/m² for this one", "Pb₂ZrTiO₆ ends, before relaxing and in one cell of its face, in ZrTiO₄, Pb₂O₂ at 2.0 Å", "Al₂O₃ ends, before relaxing and in one cell of its face, in AlO₂, Al at 0.9 Å, O₂ at 2.0 Å", "Pb₂ZrTiO₆'s indices are on its ordered cell's axes, and its (110) is the (100) face of its parent perovskite"], "other_endings": ["in the same DFT with Pb₂ZrTiO₆ ending in Pb₂O₂, ZrTiO₄ at 2.1 Å, which ranks 1.21 J/m² behind: valence offset −1.27 eV, conduction offset +2.25 eV, dipole +1.07 eV and work of separation 0.73 J/m², with a bare ionisation energy of 5.60 eV for Pb₂ZrTiO₆ and Al–O nearest across (its joined cell's furthest atom, of Pb, moved 0.40 Å)"], "bonding": "shortest distance across 1.94 Å (Al–O, the film's atom first); contacts within 1.17 times their covalent radii and 0.7 Å of both atoms' shortest: Al–O 6.0 per nm² at 1.94 Å, O–Ti 3.0 per nm² at 2.11 Å, O–Zr 3.0 per nm² at 2.13 Å", "structure": {"cell_A": [[5.772, 0.0, 0.0], [-0.177, 5.769, 0.0], [0.0, 0.0, 56.0]], "symbols": "O Pb Pb O Zr Ti O O O O O Pb Pb O Zr Ti O O O O O Pb Pb O Zr Ti O O O O O Pb Pb O Zr Ti O O O O O Pb Pb O Zr Ti O O O O O O Al Al O O Al Al O O O O Al Al O O Al Al O O O O Al Al O O Al Al O O O O Al Al O O Al Al O O O O Al Al O O Al Al O O O O Al Al O O Al Al O O O O Al Al O O Al Al O O O O Al Al O O Al Al O O", "substrate_atoms": 50, "positions_from_the_learned_potential_A": [[4.8, 1.56, 7.55], [4.09, 3.87, 7.65], [1.29, 1.43, 7.57], [1.72, 3.7, 7.68], [4.5, 1.13, 9.54], [1.47, 4.09, 9.5], [3.43, 2.86, 9.6], [-0.03, 5.16, 9.44], [2.82, 5.53, 9.46], [0.63, 2.26, 9.64], [1.74, 3.92, 11.51], [1.43, 1.33, 11.66], [4.18, 4.1, 11.6], [4.72, 1.11, 11.63], [1.51, 4.14, 13.59], [4.49, 1.24, 13.59], [0.11, 5.5, 13.59], [3.18, 2.52, 13.59], [0.28, 2.45, 13.59], [3.16, 5.42, 13.59], [4.69, 1.05, 15.54], [4.25, 4.28, 15.6], [1.45, 1.39, 15.6], [1.72, 3.93, 15.65], [4.48, 1.25, 17.61], [1.52, 4.12, 17.61], [3.08, 2.61, 17.6], [0.2, 5.4, 17.61], [3.07, 5.33, 17.61], [0.36, 2.53, 17.61], [1.72, 3.93, 19.56], [1.45, 1.39, 19.61], [4.25, 4.28, 19.61], [4.69, 1.05, 19.67], [1.54, 4.12, 21.62], [4.48, 1.28, 21.6], [0.07, 5.43, 21.74], [3.17, 2.52, 21.55], [0.25, 2.45, 21.66], [3.15, 5.41, 21.51], [4.37, 1.02, 23.56], [4.42, 4.36, 23.53], [1.71, 1.45, 23.87], [1.87, 3.98, 23.7], [4.6, 1.28, 25.57], [1.48, 4.22, 25.54], [3.03, 2.56, 25.84], [0.16, 5.46, 25.39], [2.94, 5.43, 25.86], [0.29, 2.66, 25.42], [3.32, 2.53, 48.45], [0.04, 2.55, 48.43], [4.52, 3.99, 48.19], [1.69, 2.55, 47.67], [1.66, 3.99, 46.65], [4.49, 3.98, 46.38], [4.58, 2.54, 45.4], [1.56, 4.0, 44.77], [0.41, 2.53, 44.67], [2.98, 2.55, 44.57], [1.71, 3.99, 42.84], [4.4, 1.12, 42.71], [3.15, 2.54, 42.67], [0.14, 4.0, 41.95], [0.24, 2.56, 40.96], [3.02, 2.54, 40.82], [3.04, 3.98, 39.83], [0.12, 2.56, 39.12], [4.64, 3.98, 39.06], [1.55, 1.11, 38.94], [0.29, 2.55, 37.2], [2.89, 2.56, 37.08], [1.64, 3.98, 37.03], [4.49, 2.56, 36.32], [4.5, 4.0, 35.33], [1.51, 3.98, 35.18], [1.62, 2.54, 34.19], [4.38, 4.0, 33.48], [3.21, 2.54, 33.43], [0.04, 2.55, 33.31], [4.55, 4.0, 31.56], [1.46, 1.13, 31.45], [0.21, 2.55, 31.41], [2.97, 4.01, 30.68], [3.02, 2.57, 29.68], [0.12, 2.56, 29.55], [0.28, 1.1, 28.62], [2.95, 2.6, 27.78], [1.85, 1.1, 27.82], [4.49, 1.1, 27.69], [3.24, 5.42, 48.45], [-0.05, 5.44, 48.43], [4.61, 1.1, 48.19], [1.6, 5.43, 47.67], [1.75, 1.11, 46.65], [4.58, 1.09, 46.38], [4.49, 5.42, 45.4], [1.65, 1.11, 44.77], [0.32, 5.42, 44.67], [2.89, 5.43, 44.57], [1.8, 1.11, 42.84], [4.31, 4.0, 42.71], [3.06, 5.42, 42.67], [0.23, 1.12, 41.95], [0.15, 5.45, 40.96], [2.93, 5.42, 40.82], [3.13, 1.1, 39.83], [0.03, 5.45, 39.12], [4.73, 1.1, 39.06], [1.46, 3.99, 38.94], [0.2, 5.43, 37.2], [2.8, 5.45, 37.08], [1.72, 1.1, 37.03], [4.4, 5.45, 36.32], [4.59, 1.12, 35.33], [1.6, 1.1, 35.18], [1.53, 5.42, 34.19], [4.47, 1.12, 33.48], [3.13, 5.42, 33.43], [-0.05, 5.43, 33.31], [4.64, 1.12, 31.56], [1.38, 4.01, 31.48], [0.13, 5.42, 31.41], [3.05, 1.13, 30.67], [2.95, 5.45, 29.69], [0.03, 5.42, 29.56], [-0.02, 3.99, 28.56], [2.94, 5.45, 27.81], [1.56, 4.0, 27.62], [4.17, 4.01, 27.8]], "relaxed_positions_A": [[4.8, 1.56, 7.55], [4.09, 3.87, 7.65], [1.29, 1.43, 7.57], [1.72, 3.7, 7.68], [4.5, 1.13, 9.54], [1.47, 4.09, 9.5], [3.43, 2.86, 9.6], [-0.03, 5.16, 9.44], [2.82, 5.53, 9.46], [0.63, 2.26, 9.64], [1.74, 3.92, 11.51], [1.43, 1.33, 11.66], [4.18, 4.1, 11.6], [4.72, 1.11, 11.63], [1.51, 4.14, 13.59], [4.49, 1.24, 13.59], [0.11, 5.5, 13.59], [3.18, 2.52, 13.59], [0.28, 2.45, 13.59], [3.16, 5.42, 13.59], [4.69, 1.05, 15.54], [4.25, 4.28, 15.6], [1.45, 1.39, 15.6], [1.72, 3.93, 15.65], [4.48, 1.25, 17.61], [1.52, 4.12, 17.61], [3.08, 2.61, 17.6], [0.2, 5.4, 17.61], [3.07, 5.33, 17.61], [0.36, 2.53, 17.61], [1.72, 3.93, 19.56], [1.45, 1.39, 19.61], [4.25, 4.28, 19.61], [4.69, 1.05, 19.67], [1.53, 4.13, 21.62], [4.49, 1.26, 21.6], [0.08, 5.46, 21.75], [3.16, 2.51, 21.56], [0.24, 2.46, 21.68], [3.14, 5.41, 21.5], [4.35, 1.01, 23.57], [4.4, 4.33, 23.57], [1.69, 1.42, 23.82], [1.89, 3.99, 23.7], [4.59, 1.28, 25.57], [1.49, 4.2, 25.53], [3.03, 2.56, 25.84], [0.16, 5.46, 25.37], [2.94, 5.43, 25.87], [0.28, 2.66, 25.41], [3.32, 2.53, 48.46], [0.04, 2.55, 48.43], [4.52, 3.99, 48.19], [1.69, 2.55, 47.67], [1.66, 3.99, 46.65], [4.49, 3.98, 46.38], [4.58, 2.54, 45.41], [1.56, 4.0, 44.78], [0.41, 2.53, 44.68], [2.98, 2.55, 44.58], [1.72, 3.99, 42.84], [4.4, 1.12, 42.72], [3.15, 2.54, 42.67], [0.14, 4.0, 41.96], [0.24, 2.56, 40.97], [3.02, 2.54, 40.82], [3.04, 3.98, 39.83], [0.12, 2.56, 39.12], [4.64, 3.98, 39.07], [1.55, 1.11, 38.95], [0.29, 2.55, 37.21], [2.89, 2.56, 37.08], [1.64, 3.98, 37.03], [4.49, 2.56, 36.32], [4.51, 4.01, 35.33], [1.51, 3.98, 35.19], [1.62, 2.54, 34.2], [4.38, 4.0, 33.48], [3.22, 2.54, 33.43], [0.04, 2.55, 33.31], [4.56, 3.99, 31.56], [1.46, 1.13, 31.45], [0.22, 2.55, 31.41], [2.97, 4.01, 30.68], [3.03, 2.57, 29.68], [0.12, 2.56, 29.55], [0.28, 1.1, 28.62], [2.96, 2.6, 27.78], [1.85, 1.1, 27.82], [4.49, 1.11, 27.69], [3.24, 5.42, 48.46], [-0.05, 5.44, 48.43], [4.61, 1.1, 48.19], [1.6, 5.43, 47.67], [1.75, 1.11, 46.65], [4.58, 1.09, 46.38], [4.49, 5.42, 45.41], [1.65, 1.11, 44.78], [0.32, 5.42, 44.68], [2.89, 5.43, 44.58], [1.8, 1.11, 42.84], [4.31, 4.0, 42.72], [3.06, 5.43, 42.67], [0.23, 1.12, 41.96], [0.16, 5.45, 40.97], [2.93, 5.42, 40.82], [3.13, 1.1, 39.83], [0.03, 5.45, 39.12], [4.73, 1.1, 39.07], [1.46, 3.99, 38.95], [0.2, 5.44, 37.21], [2.8, 5.45, 37.08], [1.72, 1.1, 37.03], [4.4, 5.45, 36.32], [4.59, 1.12, 35.33], [1.6, 1.1, 35.19], [1.53, 5.43, 34.2], [4.47, 1.12, 33.48], [3.13, 5.42, 33.43], [-0.05, 5.44, 33.31], [4.64, 1.11, 31.56], [1.39, 4.01, 31.48], [0.13, 5.43, 31.41], [3.06, 1.13, 30.67], [2.95, 5.45, 29.68], [0.03, 5.42, 29.56], [-0.02, 3.99, 28.56], [2.94, 5.45, 27.81], [1.56, 4.0, 27.63], [4.18, 4.01, 27.8]], "largest_force_eV_per_A": 0.073}, "notes_on_the_results": {"warnings": ["The comparison with measurements had no search of the whole zone, and took every spin–orbit shift from r²SCAN, so it doesn't test how the edges of Pb₂ZrTiO₆ are found here."]}, "run_times": ["structure search with the learned potential PET-MAD and D3 (130 atoms): 443 s on 16 vCPUs (Intel Xeon).", "r²SCAN+rVV10 potentials and edges of a bulk crystal in our DFT code, 2 runs (10 atoms): 5 to 7 s each on 16 vCPUs (AMD EPYC, Intel Xeon).", "HSE06 band edges of a bulk crystal in our DFT code, 2 runs (10 atoms): 27 to 39 s each on 16 vCPUs (Intel Xeon).", "r²SCAN+rVV10 relaxation of a slab in our DFT code, 5 runs (50 to 130 atoms): 39 to 440 s each on 16 vCPUs (AMD EPYC).", "r²SCAN+rVV10 single point of a slab in our DFT code, 5 runs (50 to 130 atoms): 16 to 85 s each on 16 vCPUs (AMD EPYC, Intel Xeon).", "HSE06 band edges of Pb₂ZrTiO₆, at listed points and over the zone, in our DFT code (10 atoms): 21 s on 16 vCPUs (AMD EPYC).", "HSE06 band edges of Pb₂ZrTiO₆ over the zone, without and with spin–orbit coupling, each started from r²SCAN, in our DFT code (10 atoms): 351 s on 16 vCPUs (Intel Xeon).", "HSE06 band edges of Al₂O₃, at listed points and over the zone, in our DFT code (10 atoms): 12 s on 16 vCPUs (Intel Xeon)."]}